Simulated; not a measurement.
{"formula": "AgCd2GaTe4", "space_group": "I-42m", "property": "lattice thermal conductivity", "of": {"temperature_K": 300}, "method": {"name": "the phonons' Boltzmann equation with three-phonon, four-phonon and isotope scattering, and wave-like tunnelling between branches, on forces from r²SCAN+rVV10", "program": "The DFT code, phono3py 4.13 and FourPhonon 1.3, with our own scripts for the force constants", "known_error": "In our test of r²SCAN near 300 K on 44 crystals that are bonded in three dimensions, it lay typically 13% above single crystals' measured values and 50% above polycrystals', and one in ten was off by a factor of 2."}, "notes": ["The crystal is taken as perfectly ordered, and any mixing of its elements on one kind of site, as in a solid solution, would usually lower the conductivity, and greatly if their masses differ widely.", "The conductivity is a mean over directions, for the perfect lattice as it is at 0 K, whether or not that survives to this temperature.", "The force constants were fitted to the forces in 140 randomly displaced supercells, with Born charges found by perturbation theory with r²SCAN.", "The strongest bonds set the cubic forces' share, which says little of a loosely held atom.", "The carriers' medians are weighted by the heat that each mode carries, and that of the free path needn't be the product of the other two. These medians follow whichever modes still carry the heat, so more scattering can raise them.", "Branches are counted from the lowest at each wavevector.", "The phonons' mesh has 1,210 wavevectors, and a listed mode's share of the heat is that of all its equivalent wavevectors together. The modes nearest Γ also stand for the longer waves that the mesh misses, so their shares, and those of the lowest frequencies, depend on the mesh. The four-phonon rates are sampled at random, so the lifetime and share of a mode that is scattered mostly that way can be far off.", "Tunnelling between branches is in the conductivity, and is left out of the shares of the heat and of the medians.", "The grains' walls are taken to scatter every phonon. The values by axis within one grain have the bulk crystal's tunnelling.", "Wavevectors q are in the reciprocal axes of the conventional cell.", "The values leave out spin–orbit coupling.", "The remaining notes are on the crystal's structure and ground state.", "r²SCAN+rVV10 puts Cu's and Ag's filled d levels too high, so such a compound's gap is typically 0.6 to 1.1 eV too narrow, and can close.", "With spin–orbit coupling a gap in r²SCAN+rVV10 is usually too narrow, so it needn't be nearer the real one than the gap without."], "structure": {"cell": {"a": 6.424, "c": 12.54}, "sites": [["Ag", "2a", 0, 0, 0], ["Cd", "4d", 0, 0.5, 0.25], ["Ga", "2b", 0, 0, 0.5], ["Te", "8i", 0.2396, 0.2396, 0.3823]], "relaxed_in": "r²SCAN+rVV10", "starting_structure": "a guess, made by putting other elements into another crystal's structure, and relaxing or resizing it with learned potentials"}, "values": {"conductivity_W_per_m_K": 2.0, "conductivity_by_axis_W_per_m_K": {"a": 2.0, "b": 2.0, "c": 2.1}, "isotopically_pure_conductivity_W_per_m_K": 2.1, "conductivity_in_100_nm_grains_W_per_m_K": 1.1, "conductivity_by_axis_within_one_100_nm_grain_W_per_m_K": {"a": 1.2, "b": 1.2, "c": 1.1}, "frequency_below_which_heat_is_carried_in_100_nm_grains_cm-1": {"50%": 29, "90%": 78}, "percent_of_heat_by_the_lowest_three_branches_in_100_nm_grains": 57, "lattice_thermal_diffusivity_mm2_per_s": 1.6, "isochoric_heat_capacity_MJ_per_m3_K": 1.24, "heat_carriers": {"median_free_path_nm": 86, "median_speed_km_per_s": 1.5, "median_lifetime_ps": 43, "percent_of_heat_capacity_that_carries_half_the_heat": 0.56}, "frequency_below_which_heat_is_carried_cm-1": {"50%": 21, "90%": 61}, "percent_of_heat_by_frequency_cm-1": {"0 to 10": 19, "10 to 20": 31, "20 to 30": 23, "30 to 40": 8, "40 to 50": 6, "50 to 60": 3, "60 to 70": 3, "70 to 80": 2, "80 to 90": 2, "over 90": 3}, "percent_of_heat_by_branch": {"1": 33, "2": 28, "3": 13, "4": 2, "5": 5, "6": 5, "7 to 24": 14}, "modes_that_carry_the_most_heat": [{"branch": 1, "at": "q = (1/11, 0, 0)", "equivalent_wavevectors": 4, "frequency_cm-1": 8, "speed_km_per_s": 1.8, "lifetime_ps": 320, "percent_of_heat": 4.8}, {"branch": 2, "at": "q = (1/11, 0, 0)", "equivalent_wavevectors": 4, "frequency_cm-1": 9, "speed_km_per_s": 1.7, "lifetime_ps": 280, "percent_of_heat": 4.0}, {"branch": 3, "at": "q = (0, 0, 1/5)", "equivalent_wavevectors": 2, "frequency_cm-1": 17, "speed_km_per_s": 3.1, "lifetime_ps": 130, "percent_of_heat": 3.4}, {"branch": 3, "at": "q = (1/11, 0, 0)", "equivalent_wavevectors": 4, "frequency_cm-1": 15, "speed_km_per_s": 3.1, "lifetime_ps": 74, "percent_of_heat": 3.4}, {"branch": 1, "at": "q = (1/11, 0, 1/5)", "equivalent_wavevectors": 8, "frequency_cm-1": 9, "speed_km_per_s": 1.2, "lifetime_ps": 260, "percent_of_heat": 3.3}, {"branch": 2, "at": "q = (1/11, 0, 1/5)", "equivalent_wavevectors": 8, "frequency_cm-1": 14, "speed_km_per_s": 1.8, "lifetime_ps": 100, "percent_of_heat": 3.1}, {"branch": 3, "at": "q = (1/11, 0, 1/5)", "equivalent_wavevectors": 8, "frequency_cm-1": 24, "speed_km_per_s": 3.2, "lifetime_ps": 31, "percent_of_heat": 2.8}, {"branch": 2, "at": "q = (0, 0, 1/5)", "equivalent_wavevectors": 2, "frequency_cm-1": 10, "speed_km_per_s": 1.8, "lifetime_ps": 260, "percent_of_heat": 2.2}], "heat_capacity_weighted_anharmonic_linewidth_percent_of_frequency": 3.0, "cubic_forces_at_classical_thermal_displacements_percent_of_harmonic": 23, "four_phonon_percent_of_heat_carrying_phonons_scattering": 26, "tunnelling_percent_of_conductivity": 4}, "ground_state": {"method": "r²SCAN+rVV10", "program": "dft", "energy_above_hull_meV_per_atom": 6, "magnetic_order": "none"}, "notes_on_the_results": {"notes": ["The conductivity would be 46% higher without four-phonon scattering, and 1% lower in the relaxation-time approximation.", "Our own correction for the longest sound waves, which phono3py's mesh samples poorly, gives 15% of the conductivity.", "Tunnelling isn't calculated again for the mean values without four-phonon scattering, with one isotope of each element and in grains, but is held at 0.09 W/(m K).", "By the fitted force constants, the lowest optical mode at Γ is 29 cm⁻¹, moving the atoms mostly perpendicular to c, with 40% of its kinetic energy on Te, 31% on Ag and 27% on Cd; and the lowest mode of the waves that double the cell, at q = (1/2, 1/2, 0), is 27 cm⁻¹, with 48% of its kinetic energy on Te, 32% on Cd and 20% on Ag. Under 40 cm⁻¹ the fit can be off by tens of cm⁻¹, and can hide a weak instability.", "A separate calculation of its harmonic spectrum, by frozen waves, found no imaginary mode at its own wavevectors."]}, "run_times": {"this_property": ["Drawing of randomly displaced supercells: 1 s on 4 vCPUs (AMD EPYC).", "r²SCAN+rVV10 single point, 128 runs: from 9 s (32 atoms, 2×2×2 k-mesh) to 44 s (40 atoms, 16 k-points) on 16 vCPUs (AMD EPYC), summing to 39 min.", "r²SCAN+rVV10 single point, 16 runs (24 atoms, 9 k-points): 27 to 36 s each on 4 vCPUs (AMD EPYC), summing to 8.6 min.", "r²SCAN DFPT permittivity and Born charges with their ground state (8 atoms, 5×5×5 k-mesh, 10×10×10 k-mesh for the density and further k-points of its own for the field's response): 1.9 min on 16 vCPUs (AMD EPYC).", "phono3py and FourPhonon, phonon Boltzmann transport with three-phonon scattering and randomly sampled four-phonon processes, after a fit of force constants to given forces (8 atoms, 1,210 three-phonon q-points): 2.6 min on 16 vCPUs (AMD EPYC).", "Together these used 12 vCPU-hours."]}}